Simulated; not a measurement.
{"series": "Competing phases: a (hkl) superlattice of perovskite SrTiO₃ and SrZrO₃, with 3 and 1 planes of cations in turn, stress-free", "what_changes": "the layers' plane", "about": "These values are gathered from the members' own records, and the series may have further members that aren't given here. A pair of members is compared in the methods that have both. The methods disagree on it if two put it in opposite orders, each by more than any stated margin, and it's otherwise too close to tell if one is within that margin. Signs are counted likewise. A percentage is null where the mean size is within the margin. Agreement between methods doesn't show that they're right.", "quantities": [{"quantity": "its energy over the compounds into which it could split, in meV per formula unit", "methods_and_checks": ["DFT in VASP at 0 K, in small ordered cells, from structures that the learned potential PET-MAD proposed. Each functional has its own relaxations, but for HSE06, which is on the r²SCAN+rVV10 structures. For such cells it has no check against measurements."], "members": [{"member": "(001)", "r²SCAN+rVV10": 51.0, "PBEsol": 46.9, "LDA": 53.8, "HSE06": 54.0}, {"member": "(110)", "r²SCAN+rVV10": 80.4, "PBEsol": 72.1, "LDA": 83.7, "HSE06": 74.0}, {"member": "(111)", "r²SCAN+rVV10": 63.4, "PBEsol": 60.0, "LDA": 65.2, "HSE06": 63.5}], "agreement": {"margin": 1.5, "all methods": {"on_each_member's_sign": {"agree": 3, "disagree": 0}, "on_each_pair's_order": {"agree": 3, "disagree": 0}}, "PBEsol against r²SCAN+rVV10": {"on_each_member's_sign": {"agree": 3, "disagree": 0}, "on_each_pair's_order": {"agree": 3, "disagree": 0}, "mean_difference": -5.27, "mean_absolute_difference_as_percent_of_the_mean_size": 8.1, "mean_absolute_difference_in_changes_between_members_as_percent_of_their_mean_size": 16.7}, "LDA against r²SCAN+rVV10": {"on_each_member's_sign": {"agree": 3, "disagree": 0}, "on_each_pair's_order": {"agree": 3, "disagree": 0}, "mean_difference": 2.63, "mean_absolute_difference_as_percent_of_the_mean_size": 4.1, "mean_absolute_difference_in_changes_between_members_as_percent_of_their_mean_size": 5.1}, "HSE06 against r²SCAN+rVV10": {"on_each_member's_sign": {"agree": 3, "disagree": 0}, "on_each_pair's_order": {"agree": 3, "disagree": 0}, "mean_difference": -1.1, "mean_absolute_difference_as_percent_of_the_mean_size": 4.9, "mean_absolute_difference_in_changes_between_members_as_percent_of_their_mean_size": 32.0}}}]}